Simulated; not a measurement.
{"series": "Adsorption of trimethylsilyl compounds, Me3SiX, on amorphous SiO₂ with 2.1 OSiMe₃ and 2.1 OH per nm²", "what_changes": "the group X", "about": "These values are gathered from the members' own records, and the series may have further members that aren't given here. A pair of members is compared in the methods that have both. The methods disagree on it if two put it in opposite orders, each by more than any stated margin, and it's otherwise too close to tell if one is within that margin. Signs are counted likewise. A percentage is null where the mean size is within the margin. Agreement between methods doesn't show that they're right.", "quantities": [{"quantity": "adsorption energy, in eV", "methods_and_checks": ["Plane-wave PAW DFT, with one adsorbate in a periodic slab's cell. A learned potential proposed the poses, r²SCAN+rVV10 relaxed the best, and the other functionals took its lowest structure, which they relaxed again on metals and left as it was elsewhere, so another form may be lower in them. Each value is for the lowest structure found in which the adsorbate stays whole, counted from the clean slab and the free adsorbate, and is negative for binding. A member that reacted in every start, or in effect in its lowest structure, is missing. Reactions weren't searched for and no barrier was calculated, so a member with no remark on a lower product may be only metastable too. Members can also differ in their cell, as each one's coverage shows, and unlike surfaces in their slab's thickness and in how fully they're ended."], "members": [{"member": "SiMe3Cl", "note": "0.7 per nm²; hydrogen-bonded, reaching below the outermost atoms; counted from another form of the clean slab, 0.08 eV below its first in r²SCAN+rVV10; its class is unchecked against measurements", "r²SCAN+rVV10": -0.54, "rev-vdW-DF2": -0.46, "RPBE-D3": -0.49, "HSE06-D3": -0.6, "ωB97M-V": -0.61}, {"member": "SiMe3(OMe)", "note": "0.7 per nm²; hydrogen-bonded, reaching below the outermost atoms; counted from another form of the clean slab, 0.07 eV below its first in r²SCAN+rVV10; its class is unchecked against measurements", "r²SCAN+rVV10": -0.78, "rev-vdW-DF2": -0.76, "RPBE-D3": -0.69, "HSE06-D3": -0.9, "ωB97M-V": -0.79}, {"member": "SiMe3(OEt)", "note": "0.7 per nm²; hydrogen-bonded, reaching below the outermost atoms; counted from a metastable form of the clean slab; its class is unchecked against measurements", "r²SCAN+rVV10": -1.02, "rev-vdW-DF2": -0.97, "RPBE-D3": -0.93, "HSE06-D3": -1.12, "ωB97M-V": -1.1}, {"member": "SiMe3(NMe2)", "note": "0.7 per nm²; hydrogen-bonded, reaching below the outermost atoms; counted from a metastable form of the clean slab; its class is unchecked against measurements", "r²SCAN+rVV10": -0.6, "rev-vdW-DF2": -0.45, "RPBE-D3": -0.51, "HSE06-D3": -0.55, "ωB97M-V": -0.67}, {"member": "SiMe3(NEt2)", "note": "0.7 per nm²; no bond to the surface, reaching below the outermost atoms; counted from a metastable form of the clean slab; its class is unchecked against measurements", "r²SCAN+rVV10": -0.66, "rev-vdW-DF2": -0.61, "RPBE-D3": -0.7, "HSE06-D3": -0.74, "ωB97M-V": -0.76}, {"member": "SiMe3(NC4H8)", "note": "0.7 per nm²; no bond to the surface, reaching below the outermost atoms; counted from a metastable form of the clean slab; its class is unchecked against measurements", "r²SCAN+rVV10": -0.69, "rev-vdW-DF2": -0.61, "RPBE-D3": -0.69, "HSE06-D3": -0.77, "ωB97M-V": -0.8}, {"member": "SiMe3(NHSiMe3)", "note": "0.7 per nm²; hydrogen-bonded, reaching below the outermost atoms; counted from a metastable form of the clean slab; its class is unchecked against measurements", "r²SCAN+rVV10": -0.76, "rev-vdW-DF2": -0.66, "RPBE-D3": -0.76, "HSE06-D3": -0.89, "ωB97M-V": -0.88}], "agreement": {"margin": 0.05, "all methods": {"on_each_member's_sign": {"agree": 7, "disagree": 0}, "on_each_pair's_order": {"agree": 14, "disagree": 1, "too_close_to_tell": 6}}, "rev-vdW-DF2 against r²SCAN+rVV10": {"on_each_member's_sign": {"agree": 7, "disagree": 0}, "on_each_pair's_order": {"agree": 16, "disagree": 0, "too_close_to_tell": 5}, "mean_difference": 0.0757, "mean_absolute_difference_as_percent_of_the_mean_size": 10.5, "mean_absolute_difference_in_changes_between_members_as_percent_of_their_mean_size": 27.4}, "RPBE-D3 against r²SCAN+rVV10": {"on_each_member's_sign": {"agree": 7, "disagree": 0}, "on_each_pair's_order": {"agree": 16, "disagree": 0, "too_close_to_tell": 5}, "mean_difference": 0.04, "mean_absolute_difference_as_percent_of_the_mean_size": 7.1, "mean_absolute_difference_in_changes_between_members_as_percent_of_their_mean_size": 34.7}, "HSE06-D3 against r²SCAN+rVV10": {"on_each_member's_sign": {"agree": 7, "disagree": 0}, "on_each_pair's_order": {"agree": 18, "disagree": 0, "too_close_to_tell": 3}, "mean_difference": -0.0743, "mean_absolute_difference_as_percent_of_the_mean_size": 12.3, "mean_absolute_difference_in_changes_between_members_as_percent_of_their_mean_size": 35.8}, "ωB97M-V against r²SCAN+rVV10": {"on_each_member's_sign": {"agree": 7, "disagree": 0}, "on_each_pair's_order": {"agree": 17, "disagree": 0, "too_close_to_tell": 4}, "mean_difference": -0.08, "mean_absolute_difference_as_percent_of_the_mean_size": 11.1, "mean_absolute_difference_in_changes_between_members_as_percent_of_their_mean_size": 23.2}}}]}